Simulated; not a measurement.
{"reaction": "TaH2I3 + AlH3 → TaH3I2 + AlH2I", "what": "Exchange of ligands in the gas: I on Ta changes places with H on the Al of AlH3.", "about": "One reaction of two uncharged molecules in the gas. The first is a precursor for atomic layer or chemical vapour deposition, a fragment of one or the product of its earlier exchanges, and the other a co-reactant, etchant, by-product or radical that it may meet. Such reactions run where doses overlap, and are only analogues of those on a surface. The reaction was listed by rule, so the same pair may react faster in another way, and its molecules may never have been made. Each is taken as a monomer, though some, such as BH3 and many of Al's, dimerise. Formulas show which atoms are joined, and no multiple bonds.", "method": {"program": "PySCF 2.15.1, in Gaussian basis sets with density fitting. Elements beyond Kr have scalar-relativistic core potentials, and lighter ones no relativity.", "search": "The learned potential OrbMol-v2 searched each molecule's shapes, conformers and spins. It sought the path from random guesses with the bonds half made, and by drawing the free molecules together, and followed each saddle down on both sides. Isomers of one complex are taken to interconvert freely.", "structures": "The lowest few forms of each molecule and the lowest path's saddles were relaxed in ωB97X-D3(BJ), in def2-TZVP with def2-SVP on C and H. So were that path's intermediates, and the reactants' complex and the deepest one where the potential binds them by over 34 kJ/mol, in one whole spin. That functional also gave the harmonic vibrations (by finite differences), the dipoles, the Mayer bond orders and the Hirshfeld charges, whose free atoms are spherical, spin-restricted Hartree–Fock ones.", "energies": "Single points on those structures in def2-TZVPD, with no counterpoise correction. ωB97M-V is the main method, and each molecule has the spin that is lowest in it. Open shells are unrestricted, and so is a singlet saddle, pair's complex or molecule with a partly filled d shell, where ωB97X-D3(BJ) finds that lower. Those states were tested for stability only in that functional, from which the others start. The d⁰ molecules of Cr, Ru and Os were tested too, unless a doubt says otherwise, but are taken as open shells only where all four functionals prefer that by 8 kJ/mol or more, since exact exchange favours it. Other singlet molecules are restricted and untested. r²SCAN has no exact exchange, and usually puts barriers too low. Spin–orbit coupling is left out, but for the levels of free O, OH and halogen atoms, which are from separate first-order PBE0 runs in our DFT code.", "CCSD(T)": "On restricted Hartree–Fock orbitals with a frozen core, in def2-TZVPP, plus MP2's change on going to def2-QZVPP. It isn't extrapolated to a complete basis. Transition metals' outer s and p shells, and the d shells of Ga to Br and In to I, are correlated in these valence bases with no counterpoise correction, which overbinds their saddles and complexes (by up to 26 kJ/mol, or 39%, in a few tests in MP2).", "thermal_terms": "Ideal gases at 1 bar, of rigid rotors with unscaled harmonic vibrations, each in one conformer. The entropy of modes under about 100 cm⁻¹ is damped by Grimme's formula. All the methods share these terms.", "rates": "Transition-state theory from the free reactants over each saddle, with Eckart's tunnelling. That is in series with their meeting, as hard spheres 5 Å across, and with the products' parting, by detailed balance with such a meeting (or for a single product, with its falling apart at kT/h). They're forward rates, in the limit of high pressure, with any complex in a steady state. An error of 10 kJ/mol changes one eightfold at 300 °C. The shared entropies' error can be tenfold too, and isn't in the spread."}, "known_errors": ["Against measurements on small molecules, ωB97M-V missed three of our five marks. Its reaction enthalpies are off by 7 kJ/mol on average (8%) in 27 cases with no transition metal, which passed, and by 20 (24%) in 14 with one, which missed. Its 16 rates of abstraction are off threefold on average, which passed. Its 12 other rates are off twentyfold, and their changes between like cases by 106%, which missed. The worst are its only two of transition metals: Ti(NMe2)4 with NH3 is ten million times too slow, for no known reason, and Fe(CO)4 with H2, which changes spin, 20,000 times too fast. Its 20 activation energies are off by 7 kJ/mol (42%), which missed. In that order CCSD(T), which lacks that Ti case, is off by 6%, 16%, elevenfold, eightfold and 21%. Four more cases have no calculated rate. Nearly all the rates are of silanes and germanes, and none is of Mo, W, Ru, Rh or Ir, nor of an exchange between centres, a silylation, an addition to an oxo or a transfer of O.", "In 47 random cases with a rate, most of them small, a separate search from other random starts gave one over ten times higher in 1 (2%), by 300,000 times, and over ten times lower in 2.", "DFT refines only the potential's lowest saddle for a stage, unless that fails. "], "molecules": {"TaH2I3": {"spin": "singlet", "reacting_bonds": ["Ta–I 2.60 Å, order 1.28"], "charges_e": ["Ta +0.38"], "dipole_D": 0.77, "symmetry_number": 2}, "AlH3": {"spin": "singlet", "reacting_bonds": ["Al–H 1.59 Å, order 0.95"], "charges_e": ["Al +0.49"], "dipole_D": 0.0, "symmetry_number": 6}, "TaH3I2": {"spin": "singlet", "reacting_bonds": ["Ta–H 1.72 Å, order 0.95"], "charges_e": ["Ta +0.38"], "dipole_D": 1.71, "symmetry_number": 2}, "AlH2I": {"spin": "singlet", "reacting_bonds": ["Al–I 2.45 Å, order 1.20"], "charges_e": ["Al +0.46"], "dipole_D": 1.02, "symmetry_number": 2}}, "reaction_enthalpy_at_298_K_kJ_mol": {"ωB97M-V": -6.9, "PW6B95-D3(BJ)": 10.4, "PBE0-D3(BJ)": 5.2, "r²SCAN-D4": 7.4, "CCSD(T)": 4.1, "range": "17.3 kJ/mol, of values near zero", "signs": "differ"}, "of_which_zero_point_kJ_mol": 0.8, "reaction_entropy_at_298_K_J_mol_K": 35.7, "ωB97M-V_reaction_free_energy_at_1_bar_kJ_mol": {"100 °C": -20.7, "200 °C": -25.0, "300 °C": -29.5, "400 °C": -34.0}, "paths": [{"whole_spin": "singlet", "tries": 64, "path": "The lowest found. A lower one may exist.", "stages": [{"saddle_between": "the reactants' complex and the products' complex, by descents in DFT", "imaginary_mode_cm-1": "167i", "enthalpy_over_the_free_reactants_at_298_K_kJ_mol": {"ωB97M-V": -112.6, "PW6B95-D3(BJ)": -126.0, "PBE0-D3(BJ)": -126.3, "r²SCAN-D4": -116.5, "CCSD(T)": -121.7, "range": "13.7 kJ/mol, 11% of their mean size", "signs": "agree"}, "of_which_zero_point_kJ_mol": 14.5, "entropy_at_298_K_J_mol_K": -159.0, "parting": ["Ta–I 2.68 Å, order 1.03", "Al–H 1.72 Å, order 0.39"], "forming": ["Ta–H 1.87 Å, order 0.51", "Al–I 3.02 Å, order 0.26"], "other_bonds_between_the_two": ["Ta–Al 2.84 Å, order 0.40", "H–Al 1.84 Å, order 0.27"], "charge_on_the_first_reactants_atoms_e": 0.06, "structure_Å": "Ta 0.00 0.00 0.00; H 0.48 1.71 -0.06; H -1.01 -0.92 -1.07; I 2.16 -0.23 -1.43; I -2.03 1.26 1.21; I 0.41 -1.75 1.91; Al -0.72 2.44 -1.24; H -2.20 2.86 -1.60; H -0.74 0.75 -1.54; H 0.45 3.43 -1.68"}], "lowest_complexes_found": [{"what": "the products' complex", "enthalpy_over_the_free_reactants_at_298_K_kJ_mol": {"ωB97M-V": -169.6, "PW6B95-D3(BJ)": -169.5, "PBE0-D3(BJ)": -173.8, "r²SCAN-D4": -165.5, "range": "8.3 kJ/mol, 5% of their mean size", "signs": "agree"}, "entropy_at_298_K_J_mol_K": -147.5, "parting": ["Ta–I 4.56 Å, order 0.03", "Al–H 2.29 Å, order 0.07"], "forming": ["Ta–H 1.75 Å, order 0.92", "Al–I 2.47 Å, order 1.13"], "other_bonds_between_the_two": ["Ta–Al 2.74 Å, order 0.49", "Ta–H 1.87 Å, order 0.49", "H–Al 1.70 Å, order 0.43"], "charge_on_the_first_reactants_atoms_e": -0.03}, {"what": "the reactants' complex", "enthalpy_over_the_free_reactants_at_298_K_kJ_mol": {"ωB97M-V": -133.6, "PW6B95-D3(BJ)": -147.3, "PBE0-D3(BJ)": -145.4, "r²SCAN-D4": -137.0, "range": "13.7 kJ/mol, 10% of their mean size", "signs": "agree"}, "entropy_at_298_K_J_mol_K": -153.5, "parting": ["Ta–I 2.62 Å, order 1.29", "Al–H 1.72 Å, order 0.40"], "forming": ["Ta–H 1.88 Å, order 0.49", "Al–I 3.57 Å, order 0.00"], "other_bonds_between_the_two": ["Ta–Al 2.84 Å, order 0.38", "H–Al 1.75 Å, order 0.36"], "charge_on_the_first_reactants_atoms_e": 0.04}]}], "rates": {"°C": [100, 200, 300, 400], "log10_rate_constant_cm3_per_molecule_and_s": {"ωB97M-V": [-9.4, -9.3, -9.3, -9.3], "PW6B95-D3(BJ)": [-9.6, -9.4, -9.4, -9.3], "PBE0-D3(BJ)": [-9.4, -9.4, -9.3, -9.3], "r²SCAN-D4": [-9.5, -9.4, -9.3, -9.3], "CCSD(T)": [-9.4, -9.4, -9.3, -9.3], "range": [0.2, 0.1, 0.1, 0.0]}, "ωB97M-V_log10_chance_per_collision": [0.0, 0.0, 0.0, 0.0], "ωB97M-V_limited_at_300_°C_by": "the reactants' meeting, so this is only a ceiling, and the need to line up can make the real rate far lower", "ωB97M-V_tunnelling_factor_at_the_highest_saddle": [1.0, 1.0, 1.0, 1.0]}, "doubts": ["Some of these results are doubtful; see the notes after them."], "notes_on_the_results": {"doubts": ["Its highest saddle lies below the free reactants in electronic energy, where transition-state theory overstates the rate.", "At 100 °C and 1 bar a complex's free energy in ωB97M-V is 93 kJ/mol under both the free reactants' and the products'. So once collisions have cooled it the pair can be held there, and the products may come far more slowly than this rate, which counts only free reactants."]}, "run_times": ["search over shapes, conformers and spins, with the learned potential OrbMol-v2, 4 runs (4 to 6 atoms): 10 to 20 s each on 4 vCPUs (AMD EPYC, Intel Xeon).", "ωB97X-D3(BJ) relaxations and vibrations, and single points in four functionals, in PySCF, 4 runs (6 atoms): 170 to 489 s each on 8 vCPUs (AMD EPYC, Intel Xeon).", "search for forms with the ligands in other places, with the learned potential OrbMol-v2, 2 runs (6 atoms): 19 to 24 s each on 4 vCPUs (AMD EPYC, Intel Xeon).", "ωB97X-D3(BJ) relaxations and vibrations, and single points in four functionals, in PySCF, 2 runs (4 atoms): 15 to 39 s each on 4 vCPUs (AMD EPYC).", "search for a reaction's path, with the learned potential OrbMol-v2 (10 atoms): 140 s on 16 vCPUs (AMD EPYC).", "ωB97X-D3(BJ) single points along a path, and a saddle search from its top, in PySCF (10 atoms): 2,443 s on 8 vCPUs (AMD EPYC).", "ωB97X-D3(BJ) relaxation of a complex, its vibrations, and single points in four functionals, in PySCF, 2 runs (10 atoms): 596 to 963 s each on 8 vCPUs (AMD EPYC).", "CCSD(T) in a triple-zeta basis, and MP2 in that and a quadruple-zeta one, in PySCF, 2 runs (6 to 10 atoms): 764 to 2,674 s each on 16 vCPUs (AMD EPYC, Intel Xeon).", "CCSD(T) in a triple-zeta basis, and MP2 in that and a quadruple-zeta one, in PySCF, 2 runs (4 atoms): 7 to 31 s each on 4 vCPUs (AMD EPYC).", "CCSD(T) in a triple-zeta basis, and MP2 in that and a quadruple-zeta one, in PySCF (6 atoms): 544 s on 8 vCPUs (Intel Xeon)."]}